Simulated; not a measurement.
{"formula": "SbOF3", "space_group": "P2_12_12_1", "property": "band gap", "method": {"name": "HSE06, without phonons or spin–orbit coupling, but for the values that name the coupling", "program": "dft", "known_error": "In our tests on crystals other than halides to which it gave 4 to 6 eV, HSE06 missed 14 measured band gaps by 0.4 eV on average, nearly always too narrow, and 28 edges of absorption by as much, either way."}, "notes": ["HSE06's band edges were sought on its k-mesh, at points where the ground state's bands lie at or near their edges, and where its own levels pointed to a narrower gap. So a place that symmetry doesn't fix is usually taken from those bands, and is only rough.", "The change that spin–orbit coupling makes to the gap is from HSE06 made self-consistent with it.", "Coordinates of k are in the reciprocal axes of the conventional cell."], "caution": "The crystal's structure or ground state is in some doubt; see the notes after the results.", "values": {"band_gap_eV": 4.16, "gap_type": "indirect, but nearly direct", "valence_top_at": "near k = (0, 0.33, 0)", "conduction_bottom_at": "Γ", "least_direct_gap_eV": 4.19, "least_direct_gap_at": "Γ", "band_gap_with_spin_orbit_eV": 4.17, "gap_type_with_spin_orbit": "indirect", "least_direct_gap_with_spin_orbit_eV": 4.2}, "structure": {"cell": {"a": 5.196, "b": 5.505, "c": 9.223}, "sites": [["Sb", "4a", 0.148, 0.1438, 0.1136], ["O", "4a", 0.1846, 0.658, 0.4714], ["F", "4a", 0.0412, 0.4528, 0.226], ["F", "4a", 0.0892, 0.8563, 0.7505], ["F", "4a", 0.2582, 0.1584, 0.5409]], "relaxed_in": "r²SCAN", "starting_structure": "a guess, made by putting other elements into another crystal's structure, and relaxing or resizing it with learned potentials"}, "ground_state": {"method": "r²SCAN", "program": "dft", "energy_above_hull_meV_per_atom": 4, "band_gap_eV": 3.0, "band_gap_with_spin_orbit_eV": 3.0, "magnetic_order": "none"}, "notes_on_the_results": {"notes": ["The remaining notes are on the crystal's structure and ground state.", "Only estimates put some other structures of this formula higher, so one may still be lower. They rest on stored DFT results in the DFT code's r²SCAN+D4, shifted by a fit to the scale of the DFT code's r²SCAN. Only the shift depends on structures that a learned potential relaxed."]}, "run_times": {"this_property": ["HSE06 single point with band energies, 2 runs (20 atoms, 18 k-points): 14 s (bands at 1 k-point) and 20 s (bands at 7 k-points) on 16 vCPUs (AMD EPYC).", "HSE06+SOC single point with band energies (20 atoms, 18 k-points, bands at 1 k-point): 45 s on 32 vCPUs (AMD EPYC).", "Together these used 33 vCPU-minutes."]}}